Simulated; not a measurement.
{"material": "Pmc2₁ AlInN₂(010) [wurtzite (10-10)] on I4/mmm CaO₂(001)", "family": "junctions of semiconductors and insulators", "design": {"substrate": "CaO2", "film": "AlInN2", "fit": 1}, "method": "One abrupt interface between two stoichiometric slabs in vacuum, at 0 K, with the film strained to the substrate. Indices are on the axes of each space group's standard setting. Each crystal was relaxed beforehand in r²SCAN+rVV10 in VASP. The learned potential PET-MAD ranked its faces and endings, and with D3 chose the arrangement, and but for magnetic metals and some other magnets set the film's thinning and inner displacements and each slab's far face, which DFT holds as they are. r²SCAN+rVV10 in our DFT code (PAW, 480 eV, dipole correction) relaxed up to 6 Å on each side of the interface, and the same atoms of each slab alone, for up to three pairs of endings. The values are those of the pair with the highest work of separation less the cost of its two cuts, which is the potential's less what the bare slabs gain in DFT. Band edges are those of the unstrained bulk crystals in HSE06, plus any spin–orbit shift from r²SCAN in VASP, lined up by the atoms' potentials in each slab's middle, and followed to the interface along any field there.", "check_against_measurements": {"summary": "The valence offsets were compared with published measurements on 103 pairs, whatever face was measured, and the conduction offsets on 40, many of them derived from measured gaps. They were 0.91 and 0.93 eV off (root mean square). Half of the valence offsets were within 0.38 eV, but 19 missed by over 1 eV, and the worst by 3.9 eV. Sorted afterwards, those with a face that is said to be made neutral by a partly filled plane, or with a warning of a field, did no better than predicting no change, and those with a gap of over 6 eV were about 1.2 eV off. The work and the dipole are unchecked. About a fifth of the library was added after this comparison: most of its magnets, ordered alloys and semimetals, every crystal of over 24 atoms, and those with Pr, Nd or a noble gas.", "properties": {"valence offset": {"bar": "missed, with a mean error in a change of 0.92 eV, against a bar of 0.35 and 1.76 for predicting no change", "least_change_taken_as_resolved": "0.95 eV"}, "conduction offset": {"bar": "missed, with a mean error in a change of 0.70 eV, against a bar of 0.35 and 1.42 for predicting no change", "least_change_taken_as_resolved": "0.95 eV"}}}, "known_limit": "Our DFT code often warns that a k-mesh, which is shifted off Γ, lacks the crystal's symmetry. For 107 bulk crystals with that warning, the HSE06 gaps were within 0.1 eV of VASP's. Its effect on the slabs is untested.", "warnings": ["Under this face, AlInN₂'s ordered cell has planes with unlike shares of In and Al, where a random alloy's are alike. So its bare levels and the values belong to this ordering and ending, and needn't be the alloy's.", "AlInN₂ is a small ordered cell, which stands for a crystal whose mixed atoms are usually disordered. Its gap and band edges may differ from a random one's by a few tenths of an eV.", "Nothing tests how far the two crystals would react in time, or whether this interface could be grown. Other faces, endings or oxygen contents can give very different values."], "substrate": {"formula": "CaO2", "space_group": "I4/mmm", "lattice_lengths_A": [3.273, 3.273, 6.634], "face": "(001)", "cells_in_the_ending": 1, "outer_planes_before_relaxing": "O, Ca at 0.8 Å, O at 1.5 Å", "on_the_relaxed_bare_face": "each element's outermost atom lies at a depth of 0.0 Å for O and 0.8 Å for Ca", "hse06_gap_eV": 5.11, "r2scan_rvv10_gap_without_spin_orbit_coupling_eV": 3.51, "spin_orbit_coupling_included": false, "bare_ionisation_energy_eV": 6.44, "bare_electron_affinity_eV": 1.33}, "film": {"formula": "AlInN2", "space_group": "Pmc2_1", "lattice_lengths_A": [3.288, 5.762, 5.368], "face": "(010)", "cells_in_the_ending": 1, "outer_planes_before_relaxing": "InN, AlN at 1.0 Å, AlN at 2.7 Å", "on_the_relaxed_bare_face": "each element's outermost atom lies at a depth of 0.0 Å for N, 0.1 Å for In and 0.8 Å for Al", "note": "The lattice lengths are the unstrained crystal's, and the bare levels the strained film's.", "hse06_gap_eV": 2.51, "r2scan_rvv10_gap_without_spin_orbit_coupling_eV": 1.75, "spin_orbit_coupling_included": true, "bare_ionisation_energy_eV": 6.11, "bare_electron_affinity_eV": 3.59}, "fit": "3 cells of AlInN₂(010) on 5 of CaO₂(001), with [100] along [100], in 53.6 Å² and 186 atoms; the film is strained by +1.6% and −0.4% in the plane and −0.2% along its normal", "values": {"valence_offset_eV": 1.29, "conduction_offset_eV": -1.31, "work_of_separation_J_per_m2": 1.0, "shortest_distance_across_A": 2.36, "interface_dipole_eV": 0.95, "alignment": "straddling (type I), with the lower conduction edge in AlInN₂ and the higher valence edge in AlInN₂"}, "standard_errors": {}, "definitions": {"valence_offset_eV": "The film's valence edge less the substrate's.", "conduction_offset_eV": "The film's conduction edge less the substrate's.", "work_of_separation_J_per_m2": "The energy to part the interface into two relaxed slabs, with the film still strained.", "shortest_distance_across_A": "The shortest distance between an atom of the substrate and one of the film.", "interface_dipole_eV": "How far joining raises the film's levels against the substrate's, from where a common vacuum level puts them."}, "search": ["the learned potential PET-MAD, with D3's dispersion, relaxed 32 placings, and has a work of separation of 0.94 J/m² for this one", "CaO₂ ends, before relaxing and in one cell of its face, in O, Ca at 0.8 Å, O at 1.5 Å", "AlInN₂ ends, before relaxing and in one cell of its face, in InN, AlN at 1.0 Å, AlN at 2.7 Å", "AlInN₂'s indices are on its ordered cell's axes, and its (010) is the (10-10) face of its parent wurtzite"], "other_endings": [], "bonding": "shortest distance across 2.36 Å (N–Ca, the film's atom first); contacts within 1.17 times their covalent radii and 0.7 Å of both atoms' shortest: N–Ca 5.6 per nm² at 2.36–2.67 Å, In–O 3.7 per nm² at 2.41–2.43 Å, In–Ca 1.9 per nm² at 3.43 Å", "structure": {"cell_A": [[3.273, 0.0, 0.0], [0.0, 16.366, 0.0], [0.0, 0.0, 56.0]], "symbols": "O Ca O O Ca O O Ca O O Ca O O Ca O O Ca O O Ca O O Ca O O Ca O O Ca O O Ca O O Ca O O Ca O O Ca O O Ca O O Ca O O Ca O O Ca O O Ca O O Ca O O Ca O O Ca O O Ca O O Ca O O Ca O O Ca O O Ca O O Ca O O Ca O O Ca O In N Al N N Al N In In N Al N N Al N In In N Al N N Al N In In N Al N N Al N In In N Al N N Al N In In N Al N N Al N In In N Al N N Al N In In N Al N N Al N In In N Al N N Al N In In N Al N N Al N In In N Al N N Al N In In N Al N N Al N In", "substrate_atoms": 90, "positions_from_the_learned_potential_A": [[3.27, 16.36, 7.42], [1.63, 1.63, 8.24], [3.27, 16.36, 8.93], [1.62, 1.64, 10.78], [3.26, 0.0, 11.54], [1.64, 1.64, 12.28], [0.0, 0.0, 14.09], [1.64, 1.64, 14.84], [0.0, 0.0, 15.59], [1.64, 1.64, 17.41], [0.0, 0.0, 18.16], [1.64, 1.64, 18.91], [0.0, 0.0, 20.72], [1.63, 1.68, 21.46], [0.07, 16.24, 22.21], [1.76, 1.72, 23.93], [0.0, 0.05, 24.45], [1.54, 1.45, 25.39], [3.27, 3.26, 7.42], [1.63, 4.9, 8.24], [3.27, 3.27, 8.93], [1.62, 4.91, 10.78], [3.26, 3.27, 11.54], [1.64, 4.91, 12.28], [0.0, 3.27, 14.09], [1.64, 4.91, 14.84], [0.0, 3.27, 15.59], [1.64, 4.91, 17.41], [0.0, 3.27, 18.16], [1.64, 4.91, 18.91], [0.0, 3.27, 20.72], [1.64, 4.89, 21.4], [3.26, 3.3, 22.23], [1.3, 4.89, 24.65], [3.18, 3.08, 25.28], [1.58, 4.69, 26.11], [3.27, 6.54, 7.42], [1.63, 8.18, 8.24], [3.27, 6.54, 8.93], [1.62, 8.19, 10.78], [3.26, 6.55, 11.54], [1.64, 8.18, 12.28], [0.0, 6.55, 14.09], [1.64, 8.18, 14.84], [0.0, 6.55, 15.59], [1.64, 8.18, 17.41], [0.0, 6.55, 18.16], [1.64, 8.18, 18.91], [0.0, 6.55, 20.72], [1.63, 8.14, 21.51], [0.03, 6.5, 22.24], [1.82, 8.37, 23.92], [2.89, 6.6, 25.1], [1.26, 8.09, 25.29], [3.27, 9.81, 7.42], [1.63, 11.45, 8.24], [3.27, 9.81, 8.93], [1.62, 11.46, 10.78], [3.26, 9.82, 11.54], [1.64, 11.46, 12.28], [0.0, 9.82, 14.09], [1.64, 11.46, 14.84], [0.0, 9.82, 15.59], [1.64, 11.46, 17.41], [0.0, 9.82, 18.16], [1.64, 11.46, 18.91], [0.0, 9.82, 20.72], [1.64, 11.49, 21.3], [3.27, 9.99, 22.21], [1.76, 11.68, 24.84], [0.15, 9.89, 24.49], [1.78, 10.73, 26.0], [3.27, 13.08, 7.42], [1.63, 14.72, 8.24], [3.27, 13.09, 8.93], [1.62, 14.73, 10.78], [3.26, 13.09, 11.54], [1.64, 14.73, 12.28], [0.0, 13.09, 14.09], [1.64, 14.73, 14.84], [0.0, 13.09, 15.59], [1.64, 14.73, 17.41], [0.0, 13.09, 18.16], [1.64, 14.73, 18.91], [0.0, 13.09, 20.72], [1.66, 14.69, 21.36], [0.04, 13.08, 22.24], [1.66, 14.72, 24.4], [0.08, 13.29, 25.45], [1.73, 15.01, 25.89], [0.09, 2.65, 48.41], [0.1, 4.68, 48.58], [1.73, 5.18, 47.81], [1.73, 7.07, 47.57], [1.73, 4.33, 46.04], [1.73, 2.45, 45.83], [0.09, 7.35, 45.02], [0.09, 5.15, 44.95], [0.09, 2.44, 42.93], [0.09, 4.64, 42.85], [1.73, 5.18, 41.99], [1.73, 7.08, 41.84], [1.73, 4.35, 40.29], [1.73, 2.45, 40.14], [0.09, 7.37, 39.28], [0.09, 5.17, 39.2], [0.09, 2.44, 37.18], [0.09, 4.64, 37.1], [1.73, 5.18, 36.24], [1.73, 7.08, 36.09], [1.73, 4.35, 34.54], [1.73, 2.45, 34.39], [0.09, 7.37, 33.53], [0.09, 5.17, 33.45], [0.09, 2.43, 31.43], [0.11, 4.63, 31.39], [1.75, 5.18, 30.58], [1.72, 7.06, 30.32], [1.76, 4.3, 28.91], [1.73, 2.43, 28.63], [0.06, 7.3, 27.73], [0.14, 5.24, 27.98], [0.09, 13.56, 48.41], [0.1, 15.59, 48.58], [1.73, 16.09, 47.81], [1.73, 1.62, 47.57], [1.73, 15.24, 46.04], [1.73, 13.36, 45.83], [0.09, 1.9, 45.02], [0.09, 16.06, 44.95], [0.09, 13.35, 42.93], [0.09, 15.55, 42.85], [1.73, 16.09, 41.99], [1.73, 1.62, 41.84], [1.73, 15.26, 40.29], [1.73, 13.36, 40.14], [0.09, 1.91, 39.28], [0.09, 16.08, 39.2], [0.09, 13.35, 37.18], [0.09, 15.55, 37.1], [1.73, 16.09, 36.24], [1.73, 1.62, 36.09], [1.73, 15.26, 34.54], [1.73, 13.36, 34.39], [0.09, 1.91, 33.53], [0.09, 16.08, 33.45], [0.1, 13.32, 31.42], [0.1, 15.52, 31.37], [1.73, 16.07, 30.54], [1.73, 1.59, 30.36], [1.74, 15.27, 28.81], [1.74, 13.37, 28.6], [0.09, 1.98, 27.79], [0.1, 16.24, 27.88], [0.09, 8.1, 48.41], [0.1, 10.14, 48.58], [1.73, 10.64, 47.81], [1.73, 12.53, 47.57], [1.73, 9.79, 46.04], [1.73, 7.9, 45.83], [0.09, 12.81, 45.02], [0.09, 10.61, 44.95], [0.09, 7.9, 42.93], [0.09, 10.09, 42.85], [1.73, 10.64, 41.99], [1.73, 12.53, 41.84], [1.73, 9.81, 40.29], [1.73, 7.91, 40.14], [0.09, 12.82, 39.28], [0.09, 10.63, 39.2], [0.09, 7.9, 37.18], [0.09, 10.09, 37.1], [1.73, 10.64, 36.24], [1.73, 12.53, 36.09], [1.73, 9.81, 34.54], [1.73, 7.91, 34.39], [0.09, 12.82, 33.53], [0.09, 10.63, 33.45], [0.08, 7.89, 31.41], [0.09, 10.09, 31.35], [1.73, 10.61, 30.49], [1.73, 12.52, 30.33], [1.72, 9.77, 28.78], [1.7, 7.87, 28.52], [0.1, 12.87, 27.78], [0.09, 10.75, 27.82]], "relaxed_positions_A": [[3.27, 16.36, 7.42], [1.63, 1.63, 8.24], [3.27, 16.36, 8.93], [1.62, 1.64, 10.78], [3.26, 0.0, 11.54], [1.64, 1.64, 12.28], [0.0, 0.0, 14.09], [1.64, 1.64, 14.84], [0.0, 0.0, 15.59], [1.64, 1.64, 17.41], [0.0, 0.0, 18.16], [1.64, 1.64, 18.91], [0.0, 0.0, 20.72], [1.63, 1.68, 21.53], [0.07, 16.24, 22.2], [1.82, 1.71, 23.92], [-0.01, 0.03, 24.47], [1.51, 1.46, 25.36], [3.27, 3.26, 7.42], [1.63, 4.9, 8.24], [3.27, 3.27, 8.93], [1.62, 4.91, 10.78], [3.26, 3.27, 11.54], [1.64, 4.91, 12.28], [0.0, 3.27, 14.09], [1.64, 4.91, 14.84], [0.0, 3.27, 15.59], [1.64, 4.91, 17.41], [0.0, 3.27, 18.16], [1.64, 4.91, 18.91], [0.0, 3.27, 20.72], [1.64, 4.89, 21.44], [3.27, 3.3, 22.22], [1.27, 4.88, 24.66], [3.15, 3.09, 25.35], [1.54, 4.71, 26.14], [3.27, 6.54, 7.42], [1.63, 8.18, 8.24], [3.27, 6.54, 8.93], [1.62, 8.19, 10.78], [3.26, 6.55, 11.54], [1.64, 8.18, 12.28], [0.0, 6.55, 14.09], [1.64, 8.18, 14.84], [0.0, 6.55, 15.59], [1.64, 8.18, 17.41], [0.0, 6.55, 18.16], [1.64, 8.18, 18.91], [0.0, 6.55, 20.72], [1.62, 8.14, 21.58], [0.02, 6.49, 22.23], [1.82, 8.36, 23.92], [2.88, 6.58, 25.18], [1.25, 8.08, 25.27], [3.27, 9.81, 7.42], [1.63, 11.45, 8.24], [3.27, 9.81, 8.93], [1.62, 11.46, 10.78], [3.26, 9.82, 11.54], [1.64, 11.46, 12.28], [0.0, 9.82, 14.09], [1.64, 11.46, 14.84], [0.0, 9.82, 15.59], [1.64, 11.46, 17.41], [0.0, 9.82, 18.16], [1.64, 11.46, 18.91], [0.0, 9.82, 20.72], [1.64, 11.48, 21.33], [3.25, 9.97, 22.2], [1.74, 11.67, 24.8], [0.13, 9.88, 24.52], [1.76, 10.74, 26.0], [3.27, 13.08, 7.42], [1.63, 14.72, 8.24], [3.27, 13.09, 8.93], [1.62, 14.73, 10.78], [3.26, 13.09, 11.54], [1.64, 14.73, 12.28], [0.0, 13.09, 14.09], [1.64, 14.73, 14.84], [0.0, 13.09, 15.59], [1.64, 14.73, 17.41], [0.0, 13.09, 18.16], [1.64, 14.73, 18.91], [0.0, 13.09, 20.72], [1.66, 14.69, 21.41], [0.02, 13.08, 22.23], [1.65, 14.7, 24.36], [0.06, 13.28, 25.45], [1.7, 15.0, 25.84], [0.1, 2.64, 48.43], [0.1, 4.67, 48.6], [1.74, 5.17, 47.82], [1.74, 7.06, 47.59], [1.74, 4.32, 46.06], [1.74, 2.44, 45.85], [0.1, 7.34, 45.04], [0.1, 5.14, 44.97], [0.1, 2.43, 42.95], [0.1, 4.63, 42.87], [1.73, 5.17, 42.0], [1.73, 7.07, 41.85], [1.73, 4.34, 40.31], [1.73, 2.44, 40.16], [0.1, 7.35, 39.3], [0.1, 5.16, 39.21], [0.1, 2.43, 37.2], [0.1, 4.63, 37.12], [1.73, 5.17, 36.25], [1.73, 7.07, 36.1], [1.73, 4.34, 34.56], [1.73, 2.44, 34.41], [0.1, 7.35, 33.55], [0.1, 5.16, 33.46], [0.1, 2.42, 31.44], [0.11, 4.62, 31.4], [1.75, 5.17, 30.59], [1.72, 7.05, 30.32], [1.77, 4.29, 28.93], [1.74, 2.43, 28.64], [0.06, 7.31, 27.71], [0.15, 5.25, 28.02], [0.1, 13.55, 48.43], [0.1, 15.58, 48.6], [1.74, 16.08, 47.82], [1.74, 1.61, 47.59], [1.74, 15.23, 46.06], [1.74, 13.35, 45.85], [0.1, 1.88, 45.04], [0.1, 16.05, 44.97], [0.1, 13.34, 42.95], [0.1, 15.54, 42.87], [1.73, 16.08, 42.0], [1.73, 1.61, 41.85], [1.73, 15.25, 40.31], [1.73, 13.35, 40.16], [0.1, 1.9, 39.3], [0.1, 16.07, 39.21], [0.1, 13.34, 37.2], [0.1, 15.54, 37.12], [1.73, 16.08, 36.25], [1.73, 1.61, 36.1], [1.73, 15.25, 34.56], [1.73, 13.35, 34.41], [0.1, 1.9, 33.55], [0.1, 16.07, 33.46], [0.1, 13.31, 31.44], [0.1, 15.51, 31.37], [1.74, 16.06, 30.55], [1.73, 1.58, 30.36], [1.74, 15.27, 28.82], [1.74, 13.37, 28.61], [0.1, 1.98, 27.77], [0.11, 16.24, 27.9], [0.1, 8.09, 48.43], [0.1, 10.13, 48.6], [1.74, 10.63, 47.82], [1.74, 12.52, 47.59], [1.74, 9.78, 46.06], [1.74, 7.89, 45.85], [0.1, 12.79, 45.04], [0.1, 10.6, 44.97], [0.1, 7.89, 42.95], [0.1, 10.08, 42.87], [1.73, 10.62, 42.0], [1.73, 12.52, 41.85], [1.73, 9.8, 40.31], [1.73, 7.9, 40.16], [0.1, 12.81, 39.3], [0.1, 10.62, 39.21], [0.1, 7.89, 37.2], [0.1, 10.08, 37.12], [1.73, 10.62, 36.25], [1.73, 12.52, 36.1], [1.73, 9.8, 34.56], [1.73, 7.9, 34.41], [0.1, 12.81, 33.55], [0.1, 10.62, 33.46], [0.09, 7.88, 31.42], [0.09, 10.08, 31.36], [1.73, 10.6, 30.5], [1.73, 12.5, 30.33], [1.72, 9.77, 28.78], [1.71, 7.87, 28.52], [0.1, 12.88, 27.78], [0.09, 10.76, 27.83]], "largest_force_eV_per_A": 0.036}, "run_times": ["structure search with the learned potential PET-MAD and D3 (186 atoms): 238 s on 16 vCPUs (Intel Xeon).", "r²SCAN+rVV10 potentials and edges of a bulk crystal in our DFT code, 2 runs (3 to 8 atoms): 4 to 5 s each on 16 vCPUs (AMD EPYC).", "HSE06 band edges of a bulk crystal in our DFT code, 2 runs (3 to 8 atoms): 6 to 9 s each on 16 vCPUs (AMD EPYC).", "r²SCAN+rVV10 relaxation of a slab in our DFT code, 3 runs (90 to 186 atoms): 117 to 1,200 s each on 16 vCPUs (Intel Xeon).", "r²SCAN+rVV10 single point of a slab in our DFT code, 3 runs (90 to 186 atoms): 72 to 304 s each on 16 vCPUs (Intel Xeon)."]}